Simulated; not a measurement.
{"formula": "FrOsF6", "space_group": "R-3", "property": "effective masses", "method": {"name": "r²SCAN without spin–orbit coupling or phonons, as the bare bands' conductivity masses, averaged over each edge's carriers at 300 K", "program": "The DFT code and BoltzTraP2 26.3.1"}, "notes": ["A carrier's mass is the harmonic mean over directions.", "The distance to the next band is the least at one k-point, among the states within 0.1 eV of the edge.", "Spin–orbit coupling on its heavy atoms can change the masses markedly.", "The moments are held in their order, which a real crystal may have lost at 300 K. Another order, even of nearly the same energy, can halve or double a heavy mass.", "Values are capped at 50 mₑ. A heavier mass is only rough, and the interpolation's noise can make it far too light.", "The remaining notes are on the crystal's structure and ground state.", "Nearly all the compounds of Fr from which the hull is built are copies of like elements' compounds, so a missing competing phase is likelier than usual.", "With spin–orbit coupling a gap in r²SCAN is usually too narrow, so it needn't be nearer the real one than the gap without.", "The magnetic orders were compared without spin–orbit coupling, which is strong on Os, and can change which is lowest.", "r²SCAN can choose the wrong magnetic order, or give one to a crystal that really has none."], "caution": "Some of these results are doubtful; see the notes after them.", "structure": {"cell": {"a": 7.963, "c": 8.182}, "sites": [["Fr", "3a", 0, 0, 0], ["Os", "3b", 0, 0, 0.5], ["F", "18f", 0.0463, 0.2113, 0.6353]], "relaxed_in": "r²SCAN", "starting_structure": "a guess, made by putting other elements into another crystal's structure, with its cell estimated from like compounds, by learned potentials and a fit to DFT's volumes"}, "values": {"electron_mass_mₑ": "over 50", "electron_masses_by_direction_mₑ": {"in the ab plane": "over 50", "along c": "over 50"}, "electron_density_of_states_mass_mₑ": "over 50", "distance_to_the_next_conduction_band_of_its_spin_eV": 0.01, "hole_mass_mₑ": "over 50", "hole_masses_by_direction_mₑ": {"in the ab plane": "over 50", "along c": "over 50"}, "hole_density_of_states_mass_mₑ": 49, "effective_density_of_valence_states_at_300_K_per_cm3": 8.7e+21, "distance_to_the_next_valence_band_of_its_spin_eV": 0.0}, "ground_state": {"method": "r²SCAN", "program": "dft", "energy_above_hull_meV_per_atom": 0, "magnetic_order": "antiferromagnetic"}, "notes_on_the_results": {"notes": ["Electrons: 470 mₑ in the ab plane and 380 along c, with a harmonic mean of 430. Their density-of-states mass, with all bands and valleys, is 53 mₑ. At the edge's own wavevector, the next band of its spin lies 0.02 eV higher. Among the states within 0.1 eV of the edge, that vertical distance falls to about 0.01 eV.", "Holes: 210 mₑ in the ab plane and 200 along c, with a harmonic mean of 200. Their density-of-states mass, with all bands and valleys, is 49.4 mₑ. At the edge's own wavevector, the next band of its spin lies 0.04 eV lower. Among the states within 0.1 eV of the edge, that vertical distance falls to zero.", "The gap of these bands, 2.28 eV, is well under HSE06's, 3.82, so their edges may be other states than the real ones, or have other shapes.", "The magnetic cell is twice as large as the crystal's primitive cell. That folds the bands, so the next band can be the same one, brought from another wavevector.", "A check of the slopes at some points suggests that the interpolation makes the electrons about 12% too heavy.", "A check of the slopes at some points suggests that the interpolation makes the holes about 10% too heavy.", "The remaining notes are on the crystal's structure and ground state.", "Without a U, the gap in r²SCAN of a compound with moments on an open d shell can be several times too narrow."], "on_the_method": {"known_error": "We have no test on magnets or on bands as narrow as its electrons' and holes', whose masses depend strongly on the functional, and whose real carriers often hop as small polarons."}}, "run_times": {"this_property": ["r²SCAN single point with band energies, 4 runs (16 atoms, 162 k-points, spin-polarised): from 19 s (bands at 30 k-points) to 85 s (bands at 320 k-points) on 16 vCPUs (Intel Xeon), summing to 3.7 min.", "BoltzTraP2, band interpolation and Boltzmann transport (16 atoms, 12 bands, 30 irreducible k-points): 6 s on 4 vCPUs (AMD EPYC).", "Together these used 59 vCPU-minutes."]}}